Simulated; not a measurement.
{"formula": "ZnB12H12", "space_group": "P-1", "property": "band gap", "method": {"name": "HSE06, without phonons or spin–orbit coupling, but for the values that name the coupling", "program": "dft", "known_error": "In our tests on crystals other than halides to which it gave 4 to 6 eV, HSE06 missed 14 measured band gaps by 0.4 eV on average, nearly always too narrow, and 28 edges of absorption by as much, either way."}, "notes": ["HSE06's band edges were sought on its k-mesh, at points where the ground state's bands lie at or near their edges, and where its own levels pointed to a narrower gap. So a place that symmetry doesn't fix is usually taken from those bands, and is only rough.", "Coordinates of k are in the reciprocal axes of the conventional cell."], "caution": "The crystal's structure or ground state is in some doubt; see the notes after the results.", "structure": {"cell": {"a": 6.598, "b": 6.522, "c": 11.512, "alpha": 78.94, "beta": 80.42, "gamma": 69.12}, "sites": [["Zn", "2i", 0.2036, 0.1856, 0.2366], ["B", "2i", 0.063, 0.9649, 0.705], ["B", "2i", 0.0723, 0.8142, 0.8542], ["B", "2i", 0.1468, 0.0563, 0.8183], ["B", "2i", 0.1614, 0.6654, 0.7276], ["B", "2i", 0.288, 0.0569, 0.6697], ["B", "2i", 0.2909, 0.8151, 0.6138], ["B", "2i", 0.3028, 0.8134, 0.9111], ["B", "2i", 0.3053, 0.5718, 0.8552], ["B", "2i", 0.4696, 0.3364, 0.1801], ["B", "2i", 0.4785, 0.186, 0.3292], ["B", "2i", 0.4323, 0.963, 0.7972], ["B", "2i", 0.5528, 0.4279, 0.2935], ["H", "2i", 0.0416, 0.2229, 0.8571], ["H", "2i", 0.0934, 0.1865, 0.081], ["H", "2i", 0.1095, 0.9292, 0.3351], ["H", "2i", 0.0577, 0.561, 0.7032], ["H", "2i", 0.2969, 0.442, 0.1399], ["H", "2i", 0.2841, 0.224, 0.6059], ["H", "2i", 0.3122, 0.1863, 0.3933], ["H", "2i", 0.2856, 0.814, 0.5114], ["H", "2i", 0.4472, 0.5939, 0.3328], ["H", "2i", 0.3093, 0.8127, 0.0135], ["H", "2i", 0.3081, 0.4051, 0.919], ["H", "2i", 0.4643, 0.9325, 0.178]], "relaxed_in": "r²SCAN+rVV10", "starting_structure": "a guess, made by putting other elements into another crystal's structure, and relaxing or resizing it with learned potentials"}, "values": {"band_gap_eV": 5.64, "gap_type": "indirect, but nearly direct", "valence_top_at": "Γ", "conduction_bottom_at": "near k = (0.01, 0.38, 0.13)", "least_direct_gap_eV": 5.67, "least_direct_gap_at": "Γ", "band_gap_with_spin_orbit_eV": 5.64}, "ground_state": {"method": "r²SCAN+rVV10", "program": "dft", "energy_above_hull_meV_per_atom": 0, "band_gap_eV": 4.74, "magnetic_order": "none"}, "notes_on_the_results": {"notes": ["Spin–orbit coupling doesn't change the gap in r²SCAN on this structure, and so is taken not to change HSE06's.", "The remaining notes are on the crystal's structure and ground state.", "The crystal's relaxation moved far from the starting structure."]}, "run_times": {"this_property": ["HSE06 single point with band energies (50 atoms, 12 k-points, bands at 9 k-points): 46 s on 16 vCPUs (Intel Xeon).", "r²SCAN single point, 2 runs (50 atoms): 5 s (24 k-points) and 12 s (100 k-points) on 16 vCPUs (AMD EPYC).", "r²SCAN single point with band energies, 3 runs (50 atoms, 24 k-points): from 6 s (bands at 29 k-points) to 25 s (bands at 114 k-points) on 16 vCPUs, summing to 39 s.", "r²SCAN+SOC single point with band energies (50 atoms, 24 k-points, with a search for the band edges over many further k-points): 22 s on 16 vCPUs (Intel Xeon).", "Together these used 33 vCPU-minutes.", "Of these, the runs added for a study of the band edges with spin–orbit coupling (methods run: r²SCAN, r²SCAN+SOC) used 21 vCPU-minutes.", "A calculation may also rest on runs that weren't added for it."]}}